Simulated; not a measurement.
{"formula": "AgPtF5", "space_group": "C2/c", "property": "electric field gradients and quadrupole couplings", "method": {"name": "r²SCAN", "program": "dft", "known_error": "In our tests on 74 crystals, 83 quadrupole couplings of various elements lay typically 10% from the measured ones, and within 25% four times in five, though small ones can be far off."}, "notes": ["The gradients are for atoms at rest. Vzz is the tensor's principal value of largest size. A site's number counts its element's sites in the structure's order.", "Spin–orbit coupling is left out, which can move the gradients at and beside Pt. In our tests it moved some heavy elements' by next to nothing, and Bi's in Bi₂Se₃ by over half.", "The remaining notes are on the crystal's structure and ground state.", "r²SCAN puts Cu's and Ag's filled d levels too high, so such a compound's gap is typically 1 to 2 eV too narrow, and can close."], "caution": "Some of these results are doubtful; see the notes after them.", "values": {"sites": {"Ag": {"Vzz_1e21_V_per_m2": -2.1, "asymmetry": 0.2, "Vzz_axis": "along c"}, "Pt": {"Vzz_1e21_V_per_m2": null}, "F1": {"Vzz_1e21_V_per_m2": 21.0, "asymmetry": 0.83}, "F2": {"Vzz_1e21_V_per_m2": 22.4, "asymmetry": 0.21}, "F3": {"Vzz_1e21_V_per_m2": 22.3, "asymmetry": 0.17}}}, "structure": {"cell": {"a": 8.713, "b": 9.872, "c": 6.387, "beta": 126.97}, "sites": [["Ag", "4e", 0, 0.1294, 0.25], ["Pt", "4c", 0.25, 0.25, 0], ["F", "4e", 0, 0.66, 0.25], ["F", "8f", 0.1381, 0.0827, 0.0117], ["F", "8f", 0.2436, 0.3028, 0.2881]], "relaxed_in": "r²SCAN", "starting_structure": "a guess, made by putting other elements into another crystal's structure, and relaxing or resizing it with learned potentials"}, "ground_state": {"method": "r²SCAN", "program": "dft", "energy_above_hull_meV_per_atom": 0, "magnetic_order": "none"}, "notes_on_the_results": {"notes": ["In 10²¹ V/m², Vzz comes out as +30.1 (asymmetry 0.25) at Pt. That isn't given as a value, since it's what is left of large parts that cancel, on which our codes have disagreed.", "By Löwdin's projections, Ag's d orbitals hold 9.92 electrons, and dxy + dx²−y² − (dxz + dyz)/2 − dz² is +0.01, with z along the axis of Vzz. These counts move charge from anions to cations, so they compare only between sites with like neighbours, and to about 0.03 electron. A positive imbalance makes Vzz more positive, but uneven p orbitals, which aren't counted, often outweigh it.", "Where the asymmetry is near 1, Vzz's sign and axis say little."]}, "run_times": {"this_property": ["r²SCAN single point with electric field gradients (14 atoms, 168 k-points): 22 s on 4 vCPUs (AMD EPYC).", "r²SCAN single point (14 atoms, 168 k-points): 45 s on 4 vCPUs (AMD EPYC).", "Together these used 4.5 vCPU-minutes."]}}